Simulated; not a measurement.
{"formula": "Pt3Sb2S2", "space_group": "I2_13", "property": "Bader charges", "method": {"name": "r²SCAN, with Bader's analysis of the density", "program": "our DFT code", "known_error": "In our tests on over 100 crystals, our DFT code's and VASP's mean charges of an element differed by 0.01 e in the median, and by about 0.3 e at most, in perchlorates, where our DFT code's match a calculation with all the electrons."}, "notes": ["A Bader charge is not an oxidation state: in a salt it's usually smaller, and in an alloy it also counts how the atoms share the space.", "Our own script averages the atoms' charges, and gives any maximum of the density on a bond between two like atoms of a non-metal or metalloid to those atoms.", "Electrons between the atoms, as in an electride, count as an atom's unless the density has a maximum there.", "The values leave out spin–orbit coupling."], "values": {"mean_charges_e": {"Pt": -0.26, "Sb": 0.78, "S": -0.39}, "mean_basin_volumes_Å3": {"Pt": 20.3, "Sb": 21.6, "S": 20.0}}, "structure": {"cell": {"a": 8.32}, "sites": [["Pt", "12b", 0.3014, 0, 0.25], ["Sb", "8a", 0.0152, 0.0152, 0.0152], ["S", "8a", 0.2785, 0.2785, 0.2785]], "relaxed_in": "r²SCAN", "starting_structure": "a guess, made by putting other elements into another crystal's structure, and relaxing or resizing it with learned potentials"}, "ground_state": {"method": "r²SCAN", "program": "our DFT code", "energy_above_hull_meV_per_atom": 158, "magnetic_order": "none"}, "run_times": {"this_property": ["Our DFT code, r²SCAN single point with Bader charges (14 atoms, 7×7×7 k-mesh): 67 s on 4 vCPUs (Intel Xeon)."]}}